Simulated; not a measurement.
{"property": "nucleation of a metal on a surface: a small cluster, flat against heaped", "metal": "In", "atoms": 2, "substrate": "Ir(111)", "series": ["In clusters on Ir(111), by the number of atoms", "Clusters of 2 atoms on Ir(111), by the metal", "Clusters of 2 In atoms, by the substrate"], "slab": "The slab was cut from the bulk crystal, and its lowest 32 atoms are held. Its cell has 64 atoms.", "method": "Plane-wave PAW DFT, with a dipole correction, a 3×3 k-mesh and 0.15 eV of Gaussian smearing, from which the energies are extrapolated to none. r²SCAN+rVV10 (cutoff 570 eV) chose the structures. RPBE (420 eV) and PBEsol (420 eV) relaxed those again wherever they give a value, with no wider search. Each of these has its own lattice constant. In the DFT code each final energy had a search for lower electronic states with collinear spins, which doesn't try every magnetic order. There is no spin–orbit, zero-point or thermal term, and no vibrations were calculated. The free atom is in each method's lowest state, which needn't be the real atom's.", "search": "The learned potentials PET-MAD-S v1.6.0 and PET-OMat-S v1.0.0 (with D3) relaxed 200 random, grown and altered starts, and any that split or came within 4.3 Å of its periodic image was dropped. r²SCAN+rVV10 at 450 eV on a 2×2 k-mesh shifted off Γ began to relax 9 of their low structures, and went on with 5, of which 2 had the full settings. A potential also chose some of the relaxations' steps, but every structure here ends on DFT's own forces (at most 0.06 eV/Å, or 0.08 in the other relaxed methods).", "definitions": "A cluster is heaped if an atom sits on top of others, or stands over 1.2 Å above one and clearly further from the slab, so an upright one counts. Any other is called flat, and can be tilted, puckered or even three-dimensional. Either may be a saddle. One under which a bond of the slab has parted counts apart, as reacted. Reactions, alloying and defects weren't searched for. But for their difference, the energies are of the lower of flat and heaped, and a positive binding is a gain.", "known_errors": "This method missed our own marks against measurements. In r²SCAN+rVV10, dimers' binding on metals had a median error of 47% (0.09 eV; always guessing the measured median gives 34%), too strong in 6 of 14, with the right sign in 10 of 11 changes over 0.1 eV. Lone atoms' binding, nearly all on metals, had a median error of 26% (0.53 eV; always guessing the measured median gives 15%), too strong in 21 of 26, with the right sign in 48 of 62 changes over 0.1 eV. Whether the flat cluster of six is the lower gave the observed wetting in 50 of 59 pairs, and wrongly said 'wets' in 9 and 'does not wet' in 0, while guessing that metals alone are wetted gets 50. No nitride, silica or passivated face was among these. A search of twice the effort from another seed, on 25 random pairs of this sort, ended over 0.1 eV lower for 8 of 129 structures and as much higher for 1 (by at most 1.2 eV, or 11% of that one's binding against free atoms). It found 6 forms that the first hadn't, and missed 3. With a denser mesh (and a metal one layer thicker) or a wider sheet, the binding per atom of 12 clusters of four against free atoms moved by at most 0.09 eV (2%). Heaped less flat moved by at most 0.11 eV (10% of its mean size), but for one case whose new search missed the lowest heap, by 2.0 eV.", "energies_eV": {"binding per atom, against lone adatoms": {"r²SCAN+rVV10": 0.03, "RPBE": -0.01, "PBEsol": 0.03}, "binding of the last atom, against a lone adatom": {"r²SCAN+rVV10": 0.05, "RPBE": -0.01, "PBEsol": 0.05}, "binding per atom, against free atoms": {"r²SCAN+rVV10": 3.69, "RPBE": 2.81, "PBEsol": 3.62}}, "agreement_on_the_sign": {"binding per atom, against lone adatoms": "too close to tell, as a value is within 0.04 eV of zero"}, "forms_not_found": {"heaped": "Of the heaped structures that r²SCAN+rVV10 followed, 2 became flat."}, "structures_in_r²SCAN+rVV10": {"surface_cell_ang": [[10.84, 0.0], [5.42, 9.39]], "flat": {"shape": "a line", "raised_atoms": 0, "distances_between_neighbours_ang": [3.22], "each_atom's_nearest_in_the_slab_ang": ["Ir 2.78, Ir 2.78, Ir 2.81", "Ir 2.78, Ir 2.78, Ir 2.82"], "heights_over_the_clean_slab's_highest_atom_but_H_ang": [2.31, 2.33], "largest_move_of_a_slab_atom_but_H_ang": 0.05, "bader_charge_e": 1.01, "atoms'_Hirshfeld_moments_muB": [0.0, 0.0], "moment_of_the_cell_muB": 0.0, "work_function_eV": 4.92, "binding_within_the_cluster_lifted_off_and_frozen_eV": 1.37, "binding_of_that_frozen_cluster_to_the_slab_eV": 6.01, "distance_to_its_periodic_image_ang": 8.2, "atoms_from_its_middle_ang": ["In -1.39 -0.81 -0.01", "In 1.39 0.81 0.01"], "nearest_slab_atoms_ang": ["Ir -2.75 0.02 -2.29", "Ir -1.36 -2.40 -2.29", "Ir 1.35 2.37 -2.29", "Ir 2.73 -0.02 -2.29", "Ir 0.01 0.00 -2.31"]}}, "lone_adatom": {"binding_against_the_free_atom_eV": {"r²SCAN+rVV10": 3.67, "RPBE": 2.82, "PBEsol": 3.59}, "in_r²SCAN+rVV10": {"each_atom's_nearest_in_the_slab_ang": ["Ir 2.78, Ir 2.78, Ir 2.78"], "heights_over_the_clean_slab's_highest_atom_but_H_ang": [2.28], "largest_move_of_a_slab_atom_but_H_ang": 0.06, "bader_charge_e": 0.57, "atoms'_Hirshfeld_moments_muB": [0.0], "moment_of_the_cell_muB": 0.0, "work_function_eV": 5.09}}, "free_atom's_unpaired_electrons": {"r²SCAN+rVV10": 1.0, "RPBE": 1.0, "PBEsol": 1.0}, "clean_slab_in_r²SCAN+rVV10": {"work_function_eV": 5.57}, "run_times": ["search for a cluster's structures on the learned potential PET-MAD-S v1.6.0, 2 runs (65 to 66 atoms): 154 to 313 s each on 8 vCPUs (AMD EPYC).", "search for a cluster's structures on the learned potential PET-OMat-S v1.0.0, 2 runs (65 to 66 atoms): 84 to 126 s each on 8 vCPUs (AMD EPYC, Intel Xeon).", "r²SCAN+rVV10 points of a first look at a cluster (first steps chosen on PET-MAD-S v1.6.0, corrected to them), in the DFT code, 5 runs (65 to 66 atoms): 17 s each on one H100.", "r²SCAN+rVV10 points of a first look at a cluster (first steps chosen on PET-OMat-S v1.0.0, corrected to them), in the DFT code, 8 runs (65 to 66 atoms): 15 to 17 s each on one H100.", "r²SCAN+rVV10 points that relax a cluster (first steps chosen on PET-OMat-S v1.0.0, corrected to them), in the DFT code, 2 runs (66 atoms): 26 to 35 s each on one H100.", "r²SCAN+rVV10 points that relax a cluster, with the search for lower states (first steps chosen on PET-MAD-S v1.6.0, corrected to them), in the DFT code, 3 runs (65 to 66 atoms): 46 s each on one H100.", "RPBE points that relax a cluster, with the search for lower states (first steps chosen on PET-MAD-S v1.6.0, corrected to them), in the DFT code, 2 runs (65 to 66 atoms): 26 to 29 s each on one H100.", "PBEsol points that relax a cluster, with the search for lower states (first steps chosen on PET-MAD-S v1.6.0, corrected to them), in the DFT code, 2 runs (65 to 66 atoms): 24 s each on one H100.", "r²SCAN+rVV10 single points of a cluster lifted off its slab, with the search for lower states, in the DFT code (2 atoms): 13 s on one H100.", "r²SCAN+rVV10 relaxation of a bulk metal in the DFT code (1 atoms): 12 s on 8 vCPUs (AMD EPYC).", "r²SCAN+rVV10 relaxation of a clean slab (64 atoms): 576 s on 16 vCPUs (AMD EPYC).", "test of whether clusters break a slab's bonds, on the learned potential PET-MAD-S v1.6.0 (68 atoms): 96 s on 4 vCPUs (AMD EPYC).", "test of whether clusters break a slab's bonds, on the learned potential PET-OMat-S v1.0.0 (68 atoms): 47 s on 4 vCPUs (AMD EPYC).", "r²SCAN+rVV10 points that relax a cluster, with the search for lower states (first steps chosen on PET-OMat-S v1.0.0, corrected to them), in the DFT code (65 atoms): 45 s on one H100.", "RPBE relaxation of a bulk metal in the DFT code (1 atoms): 9 s on 8 vCPUs (AMD EPYC).", "RPBE relaxation of a clean slab, 2 runs (64 atoms): 17 to 222 s each on 16 vCPUs (AMD EPYC).", "PBEsol relaxation of a bulk metal in the DFT code (1 atoms): 8 s on 8 vCPUs (AMD EPYC).", "PBEsol relaxation of a clean slab, 2 runs (64 atoms): 17 to 204 s each on 16 vCPUs (AMD EPYC).", "r²SCAN+rVV10 single point of a clean slab, with the search for lower states, in the DFT code (64 atoms): 574 s on 16 vCPUs (AMD EPYC).", "r²SCAN+rVV10 states of a free atom in the DFT code (1 atoms): 224 s on 8 vCPUs (AMD EPYC).", "RPBE single point of a clean slab, with the search for lower states, in the DFT code (64 atoms): 209 s on 16 vCPUs (AMD EPYC).", "RPBE states of a free atom in the DFT code (1 atoms): 86 s on 8 vCPUs (AMD EPYC).", "PBEsol single point of a clean slab, with the search for lower states, in the DFT code (64 atoms): 223 s on 16 vCPUs (AMD EPYC).", "PBEsol states of a free atom in the DFT code (1 atoms): 49 s on 8 vCPUs (AMD EPYC)."]}